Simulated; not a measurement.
{"title": "Electromigration barriers: the Ir antisite with a vacancy in IrAl", "crystal": {"formula": "IrAl", "structure": "CsCl type", "space group": "Pm-3m (221)", "note": "A pair of far-apart vacancies, one of each element, forms for about nothing in this crystal. ", "r²SCAN conventional cell's edges in Å, and its angles": [2.994, 2.994, 2.994, 90.0, 90.0, 90.0]}, "method": "Plane-wave PAW DFT in our DFT code, in a periodic cell of 108 sites, at the perfect crystal's lattice at 0 K, with no spin–orbit coupling or zero-point energy. The learned potential PET-MAD proposed the starting structures, and gives none of the values. Structures and vibrations are r²SCAN's, without spin, with 0.25 eV of Gaussian smearing and k-points about 0.25 Å⁻¹ apart. Energies are single points on an interpolated mesh that is three times as fine, extrapolated from 0.15 eV of smearing to none, each with a search for lower electronic and magnetic states at 0.35 Å⁻¹. PBEsol and RPBE take those structures, scaled to their own volumes of the crystal. The smooth cutoff's middle is 570 eV in r²SCAN and 360 eV in the others. Each energy is corrected to zero pressure, by r²SCAN's stress and bulk modulus. The vibrations of form 2 and form 3 were run separately, in 10 minutes on an H100, and aren't among its listed runs.", "lab_check": "This method missed its lab check. The main method differed from the measured values of 12 energies of vacancies' formation and migration by 12% on average; 5 elements' activation energies of self-diffusion by 3% on average; 5 elements' diffusion coefficients at high temperatures by a factor of 6.9 on average (all too low); 7 tracers' activation energies in compounds by 27% on average (5 too high); and 4 tracers' diffusion coefficients in compounds by a factor of 110 on average (all too low). Those are in Al, Co, Cu, Mo, MoSi2, Ni2Si, Ni3Al, NiAl, TiAl and W, and we found no firm value for Ru, Rh or Ir. Only the compounds' tracers were outside our limits. Compounds were taken as exactly stoichiometric, though a slight excess of one element can move their energies by more than these misses.", "our_tests": "In r²SCAN, in five or six crystals of high symmetry, cells of over twice the size moved 24 single defects' formation energies by 2% on average (0.13 eV at most), and 10 vacancies' barriers by 2% (0.08 eV). One of those cells' 9 searches for an interstitial missed its lowest form, by 0.2 eV. Denser k-points moved such energies by under 1% on average, and prefactors by up to threefold. A second search, on another potential, repeated 20 of 20 defects' barriers, and VASP's single points differed on 13 by under 1% on average (0.04 eV at most). A search can still miss a lower form or route. ", "about": "As this defect travels it carries 2 Al atoms the other way and 1 Ir atom with it. A migration barrier is the highest saddle of the lowest route found on which the defect advances without end, over the lowest form that has the same atoms, which needn't lie on that route. How much it carries depends on its number too, so the activation energy adds its formation energy, with atoms taken from or given to the bulk. That is an effective energy at 300 °C, with the chemical potentials that the bulk's single defects set at the exact composition. Rates are from classical harmonic transition-state theory, with the forms in equilibrium with each other, and are poor for barriers under about 0.15 eV. All methods use r²SCAN's vibrations of all the free atoms, in which any mode under 1.0 THz counts as that, but for a saddle's unstable one. Diffusion is that of a walk on the listed hops. A hop with no prefactor of its own takes that of r²SCAN's limiting one, and a form with no vibrations of its own takes the entropy of r²SCAN's lowest. The walk's count of parallel paths can be threefold off. The temperatures stand for a working chip, an accelerated test and the hottest step in making its wiring, at zero pressure. The current's force isn't calculated here. Lengths are in Å, volumes in Å³, charges in e and moments in μB. Bader charges are rough, and are left out where the program found their basins unstable.", "search": {"about": "The potential tried hops of near atoms of either element into an empty site, and of two in a chain where one alone fell back. The defect had to stay within about 5 Å across, with at most three further misplaced atoms or empty sites. It sought no saddle over 7 eV. r²SCAN screened the likely hops by single points, and refined the lowest routes by climbing-image elastic bands.", "on the potential": {"forms": 61, "elastic bands": 62}, "in r²SCAN": {"single points": 10, "relaxations": 4, "elastic bands": 2}}, "effective formation energy of its lowest form, eV": {"PBEsol": 2.98}, "binding energy of form 1 against its parts far apart (Al vacancy and Ir on Al's site), in eV, positive if bound": {"r²SCAN": -0.15, "PBEsol": -0.14, "RPBE": -0.14}, "supercell": [[8.9808, 8.9808, 0.0], [8.9808, 0.0, 8.9808], [8.9808, -8.9808, 0.0]], "perfect crystal, in r²SCAN": {"Al": {"mean Bader charge": 2.33, "mean Bader volume": 4.0}, "Ir": {"mean Bader charge": -2.33, "mean Bader volume": 22.9}}, "forms, with energies over each method's lowest": [{"form": 1, "energy, eV": {"r²SCAN": 0.0, "PBEsol": 0.0, "RPBE": 0.0}, "in r²SCAN": {"parts": [{"part": "Al vacancy", "neighbours": {"Ir": "2 at 2.58, 6 at 2.60", "Al": "6 at 2.93"}, "neighbours in the perfect cell": {"Ir": "8 at 2.59", "Al": "6 at 2.99"}, "neighbours' mean Bader charges": {"Ir": -2.08, "Al": 2.3}}, {"part": "Ir on Al's site", "neighbours": {"Ir": "2 at 2.65, 6 at 2.66", "Al": "2 at 2.93, 4 at 2.95"}, "Bader charge": -0.42, "Bader volume": 15.5}], "the parts' distances from each other, from an antisite's lattice site": [4.23], "structure": {"elements, in order": "Al52Ir55", "positions": [[4.4531, 1.4319, 1.4967], [13.4778, -7.4957, 4.4851], [13.4793, -4.4861, 1.4967], [7.4653, -4.4718, 1.4968], [7.4214, -1.4932, 1.4967], [7.4756, -1.4929, 4.4743], [7.4688, 1.484, 1.4967], [7.4701, 1.4801, 4.4723], [16.4616, -7.4838, 7.4802], [7.4881, 4.4864, 1.4968], [16.4702, -4.4957, 4.4893], [16.4606, -1.5047, 1.4967], [10.4775, -4.5358, 1.4967], [10.4774, -4.4874, 4.4937], [10.4747, -1.4982, 1.4967], [10.4763, -1.4943, 4.489], [10.4893, -1.5032, 7.4892], [10.4764, 1.498, 1.4968], [10.4764, 1.498, 4.495], [10.4954, 1.4791, 7.5521], [10.4904, 4.5057, 1.4968], [10.4942, 4.5043, 4.4724], [19.4582, -4.4875, 7.4806], [10.5423, 7.5219, 1.4968], [19.4701, -1.5032, 4.4852], [13.4787, -4.4843, 4.499], [13.4672, -4.4821, 7.4999], [13.4686, -1.4942, 1.4967], [13.4673, -1.493, 4.4897], [13.4818, -1.5074, 7.5358], [13.4725, 1.4998, 1.4967], [13.4688, 1.4982, 4.4891], [13.4777, 1.4852, 7.4892], [13.4675, 4.553, 1.4968], [13.4671, 4.4988, 4.4744], [13.4788, 4.4966, 7.4753], [13.4817, 7.4734, 4.4386], [22.4481, -1.4929, 7.4846], [16.439, -4.4647, 7.4967], [16.4586, -1.5044, 4.4992], [16.4564, -1.4929, 7.5], [16.5098, 1.4967, 1.4969], [16.4616, 1.4971, 4.494], [16.4509, 1.4802, 7.502], [16.439, 4.5162, 4.4776], [16.4702, 4.4851, 7.4851], [16.4586, 7.4764, 7.4751], [19.457, -1.4943, 7.4854], [19.4761, 1.4792, 4.4223], [19.4571, 1.498, 7.4794], [19.475, 4.5044, 7.5019], [22.4495, 1.4982, 7.4853], [-0.0427, -0.0468, -0.0296], [2.9886, -3.0044, -0.0046], [3.0278, -0.0339, -0.0414], [3.0278, -0.0339, 3.0351], [3.0408, 3.036, -0.0292], [5.9713, -5.9946, 0.0054], [5.9891, -2.9956, -0.002], [5.989, -2.9954, 2.9954], [5.9981, 0.0049, -0.0046], [5.998, 0.0049, 2.9981], [5.984, -0.0036, 5.9952], [5.9962, 3.0014, 0.0031], [5.9961, 3.0014, 2.9906], [5.9855, 5.989, 0.0011], [8.9407, -5.9476, -0.0347], [8.9406, -5.9474, 3.0282], [8.9882, -2.9779, 0.0055], [8.9882, -2.9779, 2.988], [8.9808, -2.9935, 5.9858], [8.9894, -0.0002, 0.0068], [8.9894, -0.0003, 2.9867], [8.9819, 0.0004, 5.9782], [8.9845, 2.99, 0.0031], [8.9845, 2.99, 2.9905], [8.9814, 2.9929, 5.9788], [8.9732, 5.9785, 0.0031], [8.9731, 5.9784, 2.9905], [12.0215, -5.9449, 3.0226], [11.9739, -5.9883, 5.9959], [11.9755, -2.9814, 0.0028], [11.9755, -2.9814, 2.9907], [11.978, -2.9905, 5.979], [11.9723, 0.0021, 0.0038], [11.9724, 0.002, 2.9897], [11.978, -0.0036, 5.9717], [11.9746, 2.985, 0.0067], [11.9746, 2.985, 2.9868], [11.9739, 2.9925, 5.9784], [11.9692, 5.9763, 2.9983], [11.9779, 5.9904, 5.9954], [14.9679, -5.9872, 5.9884], [14.9663, -2.9918, 2.9924], [14.9639, -2.9896, 5.9802], [14.9557, -0.0011, 0.0026], [14.9557, -0.0011, 2.9908], [14.9648, -0.0036, 5.9791], [14.9521, 2.9863, 2.988], [14.968, 2.9937, 5.9859], [14.9639, 5.9913, 5.9942], [17.9615, -2.9936, 5.9886], [17.9189, -0.0468, 3.023], [17.9625, 0.0005, 5.9961], [17.9622, 2.9931, 5.9955], [20.9586, -0.0035, 6.0026], [10.4866, -7.4934, 1.4967]]}}}, {"form": 2, "energy, eV": {"r²SCAN": 0.02, "PBEsol": 0.0, "RPBE": 0.01}, "in r²SCAN": {"parts": ["Al vacancy", "Ir on Al's site"], "the parts' distances from each other, from an antisite's lattice site": [5.19], "its vibrations' entropy over form 1's, with thermal expansion, in k": 0.1, "its share of these defects at 300 °C": 0.32}}, {"form": 3, "energy, eV": {"r²SCAN": 0.06, "PBEsol": 0.07, "RPBE": 0.07}, "in r²SCAN": {"parts": ["Al vacancy", "Ir on Al's site"], "the parts' distances from each other, from an antisite's lattice site": [2.99], "its vibrations' entropy over form 1's, with thermal expansion, in k": -0.2, "its share of these defects at 300 °C": 0.08}}, {"form": 4, "energy, eV": {"r²SCAN": 0.94, "PBEsol": 0.75, "RPBE": 0.79}, "in r²SCAN": {"parts": ["Ir vacancy", "Ir on Al's site", "Ir on Al's site"], "the parts' distances from each other, from an antisite's lattice site": [2.59, 2.59, 4.23]}}], "hops, with energies likewise": [{"hop": 1, "from form": 1, "to form": 4, "moves": ["Ir goes 2.04 Å along about ⟨1-11⟩, from Ir's site to Al's site"], "saddle, eV": {"r²SCAN": 1.38, "PBEsol": 1.27, "RPBE": 1.2}}, {"hop": 2, "from form": 1, "to form": 3, "moves": ["Al goes 2.87 Å along about ⟨010⟩, from Al's site to Al's site"], "saddle, eV": {"r²SCAN": 1.74, "PBEsol": 1.76, "RPBE": 1.56}, "r²SCAN Vineyard prefactor from form 1, THz": 0.092}], "directions": {"in any direction": {"the hops in one period of r²SCAN's route, each in some orientation and sense": [2, 2, 2, 2, 1, 1], "limiting hop": {"r²SCAN": 2, "PBEsol": 2, "RPBE": 2}, "migration barrier, eV": {"r²SCAN": 1.74, "PBEsol": 1.76, "RPBE": 1.56, "spread": "0.20 eV, or 12% of their mean size"}, "activation energy, with its formation, eV": {"PBEsol": 4.74}, "r²SCAN migration volume": 7.3, "rates": {"r²SCAN unstable mode, i THz": 5.0, "r²SCAN Vineyard prefactor from form 1, in the fixed cell, THz": 0.092, "doubt": "This prefactor is under a hundredth of our hops' median, as the saddle stiffens the fixed cell's vibrations. We haven't tested whether the harmonic approximation holds there, so these rates may be far off.", "prefactor with thermal expansion, as used, THz": 2.9, "log10 of the passages over one such saddle each way, per second, over the number of defects in the lowest form": {"100 °C": {"r²SCAN": -11.0, "PBEsol": -11.3, "RPBE": -8.6, "spread": 2.7}, "300 °C": {"r²SCAN": -2.8, "PBEsol": -3.0, "RPBE": -1.2, "spread": 1.8}, "400 °C": {"r²SCAN": -0.6, "PBEsol": -0.7, "RPBE": 0.8, "spread": 1.5}}}, "log10 of the defect's own diffusion coefficient at 300 °C, in cm²/s": {"r²SCAN": -18.9, "PBEsol": -19.1, "RPBE": -17.3}, "limiting saddle, in r²SCAN": {"moving atoms": [{"element": "Al", "off the straight line": 0.26, "neighbours": {"Ir": "2 at 2.31, 2 at 2.40, 1 at 2.90", "Al": "1 at 2.88"}, "Bader charge": 2.21, "Bader volume": 5.3}], "structure": {"elements, in order": "Al52Ir55", "positions": [[4.2212, -0.0814, 1.4968], [13.4987, -7.4657, 4.5234], [13.454, -4.5873, 1.4968], [7.4821, -4.4897, 1.4968], [7.4252, -1.4902, 1.4968], [7.4821, -1.5139, 4.4759], [7.4203, 1.4998, 1.4968], [7.4825, 1.517, 4.4833], [16.4593, -7.4755, 7.4774], [7.4764, 4.4854, 1.4968], [16.4517, -4.4917, 4.4559], [16.5015, -1.4691, 1.4968], [10.5129, -4.5801, 1.4968], [10.4948, -4.5094, 4.4726], [10.4802, -1.5047, 1.4968], [10.4807, -1.5023, 4.4501], [10.4453, -1.5493, 7.3947], [10.4778, 1.5023, 1.4968], [10.4836, 1.4992, 4.4539], [10.4273, 1.5595, 7.3941], [10.4962, 4.538, 1.4968], [10.4945, 4.5155, 4.4625], [19.4756, -4.5093, 7.5018], [10.6106, 7.6488, 1.4968], [19.4262, -1.5492, 4.5797], [13.4799, -4.5023, 4.4801], [13.4708, -4.4677, 7.5129], [13.4762, -1.5017, 1.4968], [13.4778, -1.5034, 4.4575], [13.4871, -1.5172, 7.4768], [13.4791, 1.5013, 1.4968], [13.4747, 1.5008, 4.4581], [13.4987, 1.5152, 7.451], [13.4567, 4.5809, 1.4968], [13.4708, 4.5131, 4.4615], [13.4799, 4.4785, 7.4942], [13.487, 7.4636, 4.4975], [22.4586, -1.5034, 7.5168], [16.4518, -4.4836, 7.5208], [16.4609, -1.5086, 4.4954], [16.4629, -1.5139, 7.4985], [16.5356, 1.4694, 1.4968], [16.4593, 1.5053, 4.4969], [16.4633, 1.517, 7.4911], [16.4518, 4.4973, 4.4536], [16.4517, 4.4891, 7.5185], [16.4608, 7.4722, 7.4789], [19.4615, -1.5023, 7.5242], [19.4081, 1.5594, 4.5803], [19.4644, 1.4992, 7.5205], [19.4753, 4.5155, 7.5119], [22.4555, 1.5008, 7.5163], [-0.0212, -0.005, -0.1042], [2.9759, -2.9694, -0.0184], [2.8955, 0.0126, -0.396], [2.8955, 0.0126, 3.3896], [3.0013, 2.9835, -0.0839], [5.9803, -5.9898, 0.0186], [5.9927, -2.9931, -0.0043], [5.9927, -2.993, 2.9978], [6.0372, 0.0066, -0.0737], [6.0372, 0.0066, 3.0672], [5.9939, -0.0012, 6.0175], [5.9976, 3.0001, -0.0137], [5.9976, 3.0001, 3.0072], [5.9858, 5.9911, 0.0168], [8.9707, -5.9943, -0.0129], [8.9706, -5.9942, 3.0066], [8.9949, -2.9977, 0.0173], [8.9949, -2.9978, 2.9762], [8.9725, -3.0121, 5.9656], [8.9849, 0.0028, 0.0205], [8.9849, 0.0028, 2.973], [8.9664, -0.0034, 5.9284], [8.992, 3.0021, 0.0162], [8.992, 3.0021, 2.9774], [8.9706, 3.0157, 5.9553], [8.9806, 6.0024, 0.0081], [8.9807, 6.0024, 2.9854], [11.982, -5.9974, 3.0773], [11.9843, -5.9723, 6.0449], [11.9852, -3.0044, 0.0183], [11.9852, -3.0044, 2.9752], [11.9817, -3.0061, 5.9517], [11.981, -0.0001, 0.0427], [11.981, -0.0001, 2.9509], [11.9893, -0.0131, 5.8384], [11.9811, 3.0056, 0.0224], [11.9811, 3.0056, 2.9711], [11.9843, 3.0085, 5.9295], [11.9567, 6.0114, 3.0119], [11.9816, 5.9747, 6.0226], [14.9708, -5.9775, 6.0118], [14.9666, -2.9897, 2.9768], [14.9685, -2.9982, 5.9725], [14.9734, 0.0005, 0.0111], [14.9734, 0.0005, 2.9824], [14.9747, -0.0013, 5.9569], [14.9611, 2.991, 2.9749], [14.9708, 3.0033, 5.9625], [14.9685, 5.9827, 6.0019], [17.9533, -3.0121, 6.0087], [17.9405, -0.0049, 3.0977], [17.9472, -0.0034, 6.046], [17.9514, 3.0157, 6.019], [20.9701, -0.013, 6.136], [10.661, -7.664, 1.4968]]}}}}, "for reference, copper's vacancy, calculated alike": {"migration barrier, eV": {"r²SCAN": 0.81, "PBEsol": 0.82, "RPBE": 0.69}, "activation energy, with its formation, eV": {"r²SCAN": 1.96, "PBEsol": 2.07, "RPBE": 1.68}}, "doubts": ["Some of these results are doubtful; see the notes after them."], "notes_on_the_results": {"doubts": ["In r²SCAN and RPBE one defect would take over 5% of the sites (stoichiometric) at some temperature up to 400 °C, so the dilute model gives no values there."]}, "run_times": ["r²SCAN relaxation of the crystal, and its stresses in each functional, in our DFT code (2 atoms): 17 s on 16 vCPUs (AMD EPYC).", "r²SCAN relaxation in our DFT code, 5 runs (107 to 108 atoms): 9 to 80 s each on 16 vCPUs (AMD EPYC).", "r²SCAN single point, with a search for lower electronic states, in our DFT code, 6 runs (107 to 108 atoms): 21 to 31 s each on one H200.", "PBEsol single point, with a search for lower electronic states, in our DFT code, 7 runs (107 to 108 atoms): 13 to 18 s each on one H200.", "RPBE single point, with a search for lower electronic states, in our DFT code, 6 runs (107 to 108 atoms): 15 to 17 s each on one H200.", "r²SCAN vibrations in our DFT code, 3 runs (107 to 108 atoms): 11 to 925 s each on one H200.", "r²SCAN vibrations in our DFT code (108 atoms): 11 s on one H100.", "search for forms and paths on a learned potential (107 atoms): 588 s on 16 vCPUs (Intel Xeon).", "r²SCAN single points on proposed structures in our DFT code, 2 runs (107 atoms): 139 to 178 s each on 16 vCPUs (AMD EPYC).", "r²SCAN climbing-image elastic band in our DFT code (107 atoms): 36 s on one H100.", "r²SCAN climbing-image elastic band in our DFT code (107 atoms): 25 s on one H200.", "RPBE single point, with a search for lower electronic states, in our DFT code (107 atoms): 15 s on one H100.", "r²SCAN single point, with a search for lower electronic states, in our DFT code (107 atoms): 31 s on one H100."]}